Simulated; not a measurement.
{"formula": "Sn7Te10", "space_group": "R-3m", "property": "plasma frequency and Fermi velocity", "method": {"name": "r²SCAN+rVV10", "program": "The DFT code and BoltzTraP2 26.3.1", "known_error": "In our tests on 28 metals, its plasma frequencies missed the measured ones by 13% in the median and were mostly too high, most of all in the magnets Fe and FeSn, at 1.7 and 2.6 times the measured."}, "notes": ["BoltzTraP2 interpolated the bands from 840 irreducible k-points. The sums over the Fermi surface are at 300 K, without spin–orbit coupling. The plasma frequency is Drude's, unscreened. All electrons are taken to have one mean free path λ, which isn't calculated. Correlations that make electrons heavier are left out."], "structure": {"cell": {"a": 4.272, "c": 102.278}, "sites": [["Sn", "3a", 0, 0, 0], ["Sn", "6c", 0, 0, 0.2346], ["Sn", "6c", 0, 0, 0.2955], ["Sn", "6c", 0, 0, 0.4699], ["Te", "6c", 0, 0, 0.0538], ["Te", "6c", 0, 0, 0.1177], ["Te", "6c", 0, 0, 0.1807], ["Te", "6c", 0, 0, 0.3512], ["Te", "6c", 0, 0, 0.416]], "relaxed_in": "r²SCAN+rVV10", "starting_structure": "a guess, made by putting other elements into another crystal's structure, and relaxing or resizing it with learned potentials"}, "values": {"plasma_frequency_eV": 2.82, "rms_fermi_velocity_1e5_m_per_s": 4.48, "resistivity_times_mean_free_path_1e-16_ohm_m2": 30.9, "lowest_plasma_frequency_eV": 2.18, "highest_plasma_frequency_eV": 3.09, "resistivity_times_mean_free_path_along_best_axis_1e-16_ohm_m2": 26.7, "resistivity_times_mean_free_path_along_worst_axis_1e-16_ohm_m2": 44.8}, "ground_state": {"method": "r²SCAN+rVV10", "program": "dft", "energy_above_hull_meV_per_atom": 2, "magnetic_order": "none"}, "notes_on_the_results": {"notes": ["The plasma frequency is 3.09 eV in the ab plane and 2.18 along c, with a root mean square of 2.82. On their own k-mesh, these sums have 0.48 states per eV and atom at the Fermi level.", "The resistivity times λ is 26.7 × 10⁻¹⁶ Ω m² in the ab plane and 44.8 along c, with a harmonic mean of 30.9."]}, "run_times": {"this_property": ["r²SCAN+rVV10 single point with band energies, 9 runs (17 atoms, 100 k-points): from 11 s (bands at 21 k-points) to 1.8 min (bands at 840 k-points) on 16 vCPUs (AMD EPYC), summing to 8.8 min.", "BoltzTraP2, band interpolation and Boltzmann transport, 5 runs (17 atoms, 7 bands): from 3 s (21 irreducible k-points) to 8 s (840 irreducible k-points) on 4 vCPUs (AMD EPYC), summing to 23 s.", "Together these used 2.4 vCPU-hours."]}}